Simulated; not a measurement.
{"film": "amorphous In–Ga–Zn oxide (In:Ga:Zn = 10:1:1)", "defect": "two H in an oxygen vacancy", "series": "Pairs of H in oxygen vacancies in amorphous In–Ga–Zn oxide (In:Ga:Zn = 10:1:1), from site to site", "method": "Plane-wave PAW DFT in our DFT code, at the one k-point (¼, ¼, ¼) and at the film's own fixed lattice. r²SCAN found the structures, with the middle of a smooth cutoff at 330 eV in the searches and then at 540 eV. HSE06, DD-PBE0 and HISS are single points at those structures, at 510 eV. DD-PBE0 has 1/ε∞ = 0.25 of exact exchange, by the film's calculated ε∞, and HISS is a double range-separated hybrid. An even number of electrons was relaxed without spin, and then tested for a lower magnetic state in r²SCAN, but in the hybrids only at saddles with a narrow gap. \"HSE06, relaxed\" is no single point, but has each structure converged again in HSE06. At each charge DFT relaxed starting structures about the site, and for a full shell that stayed there a learned potential proposed more. The lowest form at the site was taken, which needn't be the lowest in the cell. Where hops were searched, it then settled, step by step, into any lower minimum that it reaches with its electrons kept, either over less than 0.2 eV or, if that minimum is no hop away, by a way no higher than its lowest hop. Values are for the settled form unless they say otherwise. At charge 0 only forms with both H on metals were searched, and others may lie lower. At +2, which was searched less widely, the pair is H₂, or one H on metal with a hydroxyl near it. A hop moves an O or H by over 1.5 Å to another site, or changes what an H is bonded to. It keeps any trapped electrons at every minimum and saddle on its way, and in r²SCAN has a barrier back of at least 0.15 eV. Its barrier is r²SCAN's highest saddle over the start, with no zero-point energy or correction for images. Where it has several, those within 0.1 eV of that one were tested too, and some lower ones, as where its prefactor is large. Its rate adds the waiting time over any of them that lengthens the wait by a quarter or more in some method. An untested one may still be the slowest. A rate is along that one way, and counts no time in any minimum but the start. A hop's end may fall further. A single hop may be undone, so these aren't the activation energies of diffusion. Climbing-image nudged elastic bands (NEBs) ran towards the likeliest neighbouring minima. A saddle was sought at each hump, and any that converged was relaxed down both sides, until saddles, or NEBs with no hump, joined the two ends, or a few rounds had run. The lowest hops found are given, with each sort of end in turn. Rates are from harmonic transition-state theory with quantum modes and no thermal expansion, times Skodje and Truhlar's tunnelling factor for a parabolic barrier. A prefactor is one saddle's rate divided by exp(−barrier/kT), so it includes the zero-point energy, which the barrier leaves out. Every method's rate has r²SCAN's prefactor, in which any other mode within 15 cm⁻¹ of zero counts as 15. The modes are the whole cell's, at the lower cutoff. Structures and charges are r²SCAN's. In, Ga and Zn count as bonded to O within 2.65, 2.35 and 2.5 Å, and to H within 2.45, 2.2 and 2.25. A bond to O is broken or made if it passes that by 0.15 Å on both sides. Coordinates are in Å from the O, the vacant site, the H or the middle of two H.", "film's_making": "The film is modelled by 7 cubic, periodic and stoichiometric cells of 177 atoms, with no surface and no hydrogen of their own. A learned potential cooled each from a melt, at 30 K/ps from 1,900 to 700 K, at no pressure. Most compositions were cooled more slowly, but those like this one then tend to crystallise. 1 more of this film's cells was dropped for beginning to crystallise. r²SCAN relaxed the cells to zero pressure, though a cube keeps a shear stress of about 1 GPa, and aged them: it put a vacancy (neutral, and +2) or a proton at each O, or a hydride beside each metal atom, relaxed, undid that and relaxed again, and kept any form that was over 0.04 eV lower with no O–O or metal–metal bond. A wider search can still find lower ones. A sputtered or ALD film isn't made so, and its structure may differ.", "known_errors": "At 34 sites r²SCAN's search was repeated with twice the effort and another seed. Of their 50 lowest barriers, 37 stayed within 0.05 eV. The rest moved by a median of 24%, and three several-fold, mostly as the defect began in another form. At the full cutoff and with opposite finite differences, 12 hops' r²SCAN prefactors moved by 0.08 of a decade (root mean square; 20%), but the harmonic approximation itself wasn't tested. Converged again in cells eight times as large, in r²SCAN at the lower cutoff, 61 barriers moved by 0.10 eV (root mean square; 12% of their mean), and most where the defect rearranges the film widely. Nine more had saddles whose filled level lay over r²SCAN's conduction edge or within 0.3 eV of it, and at least four of those ionised. Even with their electrons kept at the defect, the nine fell by 25% on average (17% in HSE06 at those structures), and two by over 75%. At the same structures, 31 r²SCAN barriers differed in VASP by 0.05 eV (root mean square; 6%). Against the RPA at the same structures, 36 barriers of defects with H were on average 12% lower in r²SCAN, and 7 to 8% in HSE06 and DD-PBE0, while HISS's scattered by 12%. For 24 of bare vacancies, the root mean square difference was 5% in HSE06 and DD-PBE0, 10% in r²SCAN and 14% in HISS.", "lab_check": "We found no measured barrier or rate that is known to be this defect's, so these values are unchecked. Models of films' anneals and transistors' drift that were built on like calculations have missed their tests against measurements.", "cell": {"atoms": "In60 Ga6 Zn6 O105", "side_Å": 13.31, "film's_density_g/cm³": 6.57}, "site": "cell 6, site 122 (Ga2Zn), an O that was chosen at random, apart from its cell's others", "charges": [{"charge": "0", "start": {"vacant_O_site_in_the_perfect_film": {"its_metals_(and_how_many_O_each_has)": "Ga at 1.86 Å (4 O), Ga at 1.87 Å (4 O), Zn at 1.97 Å (4 O)", "Bader_charge_e": -1.31, "electron's_potential_energy_over_the_mean_at_O_eV": -0.31}, "hydrogen_is": "two H on metals", "hydrogen": [{"nearest_O_Å": 2.362, "its_metals": "Ga at 1.59 Å (3 O), Ga at 1.92 Å (4 O)", "other_H_Å": 3.095, "Bader_charge_e": -0.46}, {"nearest_O_Å": 2.531, "its_metals": "In at 1.83 Å (5 O), In at 2.08 Å (5 O)", "other_H_Å": 3.095, "Bader_charge_e": -0.44}]}, "search": "121 relaxations at neighbouring places, 40 NEBs and 55 saddles", "ionising": "It can give electrons to the conduction band, as it becomes one H on metal and a hydroxyl. In r²SCAN the lowest such way found has its top 0.71 eV over the start. That is only an upper bound, and has no rate, since the band lies well over its true edge at this k-point.", "hops": [{"hop": "H moves among the metals", "saddles_on_the_way": 1, "H_moves_Å": [0.17, 2.07], "film's_change": {"furthest_move": "O by 0.58 Å", "move_over_0.5_Å": "2 O", "bonds_broken": "1 In–O", "bonds_made": "1 In–O"}, "saddle": {"its_unstable_mode_moves_most": "H", "hydrogen": [{"nearest_O_Å": 2.32, "its_metals": "Ga at 1.60 Å (3 O), Ga at 1.88 Å (4 O)", "other_H_Å": 3.946, "Bader_charge_e": -0.46}, {"nearest_O_Å": 2.649, "its_metals": "In at 2.15 Å (5 O), In at 2.26 Å (5 O)", "other_H_Å": 3.946, "Bader_charge_e": -0.45}], "imaginary_wavenumber_cm⁻¹": 395}, "end": {"hydrogen_is": "two H on metals", "hydrogen": [{"nearest_O_Å": 2.352, "other_H_Å": 4.444, "Bader_charge_e": -0.46}, {"nearest_O_Å": 2.384, "its_metals": "In at 1.80 Å (4 O), In at 2.26 Å (5 O)", "other_H_Å": 4.444, "Bader_charge_e": -0.43}]}, "end_over_the_start_eV": {"r²SCAN": 0.3, "HSE06": 0.16, "DD-PBE0": 0.16, "HISS": 0.06, "HSE06, relaxed": 0.15}, "barrier_eV": {"r²SCAN": 0.7, "HSE06": 0.71, "DD-PBE0": 0.72, "HISS": 0.75, "HSE06, relaxed": 0.72}, "barrier's_range_across_methods": {"eV": 0.06, "percent_of_their_mean": 8}, "zero-point_change_eV": -0.06, "rates": {"100 °C": {"prefactor_THz": 34.0, "log10_of_the_rate_per_second": {"r²SCAN": 4.1, "HSE06": 3.9, "DD-PBE0": 3.8, "HISS": 3.3, "HSE06, relaxed": 3.8}, "range_in_decades": 0.8, "H's_rate_over_D's": 2.0}, "250 °C": {"prefactor_THz": 23.0, "log10_of_the_rate_per_second": {"r²SCAN": 6.6, "HSE06": 6.5, "DD-PBE0": 6.5, "HISS": 6.1, "HSE06, relaxed": 6.4}, "range_in_decades": 0.5, "H's_rate_over_D's": 1.6}, "400 °C": {"prefactor_THz": 19.0, "log10_of_the_rate_per_second": {"r²SCAN": 8.1, "HSE06": 7.9, "DD-PBE0": 7.9, "HISS": 7.6, "HSE06, relaxed": 7.9}, "range_in_decades": 0.4, "H's_rate_over_D's": 1.5}}}, {"hop": "H moves among the metals", "saddles_on_the_way": 3, "H_moves_Å": [2.82, 3.75], "film's_change": {"furthest_move": "O by 1.60 Å", "move_over_0.5_Å": "13 O, 1 Ga, 1 Zn and 3 In", "bonds_broken": "7 In–O, 1 Ga–O and 2 Zn–O", "bonds_made": "8 In–O, 1 Ga–O and 1 Zn–O"}, "saddle": {"its_unstable_mode_moves_most": "H", "hydrogen": [{"nearest_O_Å": 2.295, "its_metals": "Zn at 1.51 Å (3 O)", "other_H_Å": 2.356, "Bader_charge_e": -0.37}, {"nearest_O_Å": 2.634, "its_metals": "Ga at 1.57 Å (3 O)", "other_H_Å": 2.356, "Bader_charge_e": -0.41}], "atoms_within_3.5_Å_of_the_moving_H_xyz": "H 0.00 0.00 0.00; Zn -1.41 0.54 -0.08; O 1.33 -0.51 1.80; H 1.31 1.28 -1.48; O 0.91 -1.75 -1.53; Ga 1.38 -0.08 -2.26; Ga 1.95 1.23 1.60; In 1.50 -2.36 0.55; O -2.54 -1.13 -0.65; In -0.64 -0.32 2.79; O -2.34 0.29 1.79; O -0.47 -2.99 0.74; O -2.26 2.18 -0.40; O 0.90 2.68 1.47; In -1.24 -2.74 -1.20", "imaginary_wavenumber_cm⁻¹": 93}, "end": {"hydrogen_is": "two H on metals", "hydrogen": [{"nearest_O_Å": 2.153, "its_metals": "Zn at 1.59 Å (2 O), In at 1.86 Å (5 O)", "other_H_Å": 2.48, "Bader_charge_e": -0.4}, {"nearest_O_Å": 2.747, "its_metals": "Ga at 1.63 Å (3 O), Zn at 1.88 Å (2 O)", "other_H_Å": 2.48, "Bader_charge_e": -0.45}]}, "end_over_the_start_eV": {"r²SCAN": 0.76, "HSE06": 0.8, "DD-PBE0": 0.8, "HISS": 0.88, "HSE06, relaxed": 0.8}, "barrier_eV": {"r²SCAN": 0.95, "HSE06": 0.97, "DD-PBE0": 0.96, "HISS": 0.99, "HSE06, relaxed": 0.97}, "barrier's_range_across_methods": {"eV": 0.03, "percent_of_their_mean": 4}, "zero-point_change_eV": 0.0, "other_saddles_that_slow_it": [{"over_r²SCAN's_highest_eV": {"r²SCAN": -0.02, "HSE06": 0.01, "DD-PBE0": 0.01, "HISS": 0.07}, "imaginary_wavenumber_cm⁻¹": 85, "zero-point_change_eV": -0.02, "prefactor_THz": {"100 °C": 59.0, "250 °C": 67.0, "400 °C": 72.0}}], "rates": {"100 °C": {"prefactor_THz": 7.1, "log10_of_the_rate_per_second": {"r²SCAN": 0.0, "HSE06": -0.3, "DD-PBE0": -0.2, "HISS": -0.8, "HSE06, relaxed": -0.3}, "range_in_decades": 0.7, "H's_rate_over_D's": 1.0}, "250 °C": {"prefactor_THz": 8.5, "log10_of_the_rate_per_second": {"r²SCAN": 3.7, "HSE06": 3.5, "DD-PBE0": 3.6, "HISS": 3.2, "HSE06, relaxed": 3.5}, "range_in_decades": 0.5, "H's_rate_over_D's": 1.0}, "400 °C": {"prefactor_THz": 9.3, "log10_of_the_rate_per_second": {"r²SCAN": 5.8, "HSE06": 5.7, "DD-PBE0": 5.7, "HISS": 5.4, "HSE06, relaxed": 5.6}, "range_in_decades": 0.4, "H's_rate_over_D's": 1.0}}, "notes": ["Its rates, and H's over D's (in r²SCAN), count the other saddle given too, while the barrier and the prefactor beside them are those of r²SCAN's highest alone. A height over it is from single points at both saddles, as the search left them, with spin tested only at a narrow gap. Relaxed HSE06 takes HSE06's."]}, {"hop": "from two H on metals to one H on metal and a hydroxyl", "saddles_on_the_way": 1, "H_moves_Å": [3.55, 0.2], "film's_change": {"furthest_move": "O by 0.68 Å", "move_over_0.5_Å": "2 O", "bonds_broken": "2 In–O and 1 Ga–O"}, "saddle": {"its_unstable_mode_moves_most": "H", "hydrogen": [{"nearest_O_Å": 1.208, "next_O_Å": 2.28, "between_those_O_Å": 3.09, "nearest_O's_metals": "Ga at 1.97 Å (4 O), Zn at 2.04 Å (4 O), In at 2.39 Å (5 O)", "other_H_Å": 4.037, "Bader_charge_e": 0.14}, {"nearest_O_Å": 2.544, "its_metals": "In at 1.82 Å (5 O), In at 2.11 Å (5 O)", "other_H_Å": 4.037, "Bader_charge_e": -0.44}], "atoms_within_3.5_Å_of_the_moving_H_xyz": "H 0.00 0.00 0.00; O -0.30 0.06 1.17; Ga 0.62 -0.27 -1.76; Ga 0.76 1.67 0.73; Zn -2.16 0.42 0.41; O 0.15 -2.00 -1.09; In 0.90 -2.43 0.90; O 2.53 1.20 0.98; O 0.44 3.11 -0.45; O 2.44 -0.55 -2.09; O -3.09 -1.21 -0.16; O -0.12 -0.02 -3.42; O -2.70 2.18 0.06", "imaginary_wavenumber_cm⁻¹": 1227}, "end": {"hydrogen_is": "one H on metal and a hydroxyl", "hydrogen": [{"nearest_O_Å": 1.01, "next_O_Å": 1.62, "between_those_O_Å": 2.59, "nearest_O's_metals": "Zn at 2.00 Å (4 O), In at 2.13 Å (5 O), In at 2.56 Å (6 O)", "other_H_Å": 6.191, "Bader_charge_e": 0.59}, {"nearest_O_Å": 2.449, "its_metals": "In at 1.78 Å (5 O), In at 2.12 Å (5 O)", "other_H_Å": 6.191, "Bader_charge_e": -0.42}], "trapped_electrons": {"of_the_highest_filled_level": "Ga with 3 O has 18% (and gains 0.58 e), Ga with 3 O has 17% (and gains 0.60 e)", "closest_of_those_metals": "Ga–Ga at 2.60 Å, against 3.13 in the perfect film"}}, "end_over_the_start_eV": {"r²SCAN": 0.82, "HSE06": 0.76, "DD-PBE0": 0.76, "HISS": 0.97, "HSE06, relaxed": 0.76}, "barrier's_range_across_methods": {"eV": 0.28, "percent_of_their_mean": 16}, "zero-point_change_eV": -0.09, "rates": {"100 °C": {"prefactor_THz": 890.0, "log10_of_the_rate_per_second": {"HSE06": -7.5, "DD-PBE0": -7.8, "HISS": -11.2, "HSE06, relaxed": -7.5}, "range_in_decades": 3.7, "H's_rate_over_D's": 3.9}, "250 °C": {"prefactor_THz": 290.0, "log10_of_the_rate_per_second": {"HSE06": -1.6, "DD-PBE0": -1.8, "HISS": -4.2, "HSE06, relaxed": -1.5}, "range_in_decades": 2.7, "H's_rate_over_D's": 2.2}, "400 °C": {"prefactor_THz": 190.0, "log10_of_the_rate_per_second": {"HSE06": 1.8, "DD-PBE0": 1.6, "HISS": -0.2, "HSE06, relaxed": 1.8}, "range_in_decades": 2.1, "H's_rate_over_D's": 1.9}}, "notes": ["At the saddle, in r²SCAN, the highest filled level lies over the conduction edge or within 0.3 eV of it, so in a larger cell the band may take its electrons."]}]}], "note_on_the_runs": "A run of rough relaxations has up to four, with the time of all and the steps of the longest.", "run_times": ["rough r²SCAN relaxations of a search, in our DFT code, 16 runs (178 atoms): 294 to 800 s each on 8 vCPUs (AMD EPYC, Intel Xeon).", "rough r²SCAN bands, with their saddles and descents, in our DFT code, 32 runs (178 atoms): 124 to 2,622 s each on 8 vCPUs (AMD EPYC, Intel Xeon).", "rough r²SCAN relaxations of a search, in our DFT code, 16 runs (178 atoms): 495 to 3,615 s each on 4 vCPUs (AMD EPYC, Intel Xeon).", "rough r²SCAN bands, with their saddles and descents, in our DFT code, 8 runs (178 atoms): 1,252 to 7,188 s each on 4 vCPUs (AMD EPYC, Intel Xeon).", "r²SCAN saddle search and single point, in our DFT code, 4 runs (178 atoms): 685 to 805 s each on 8 vCPUs (Intel Xeon).", "single points in HSE06, DD-PBE0, HISS, with the search for lower states, in our DFT code, 6 runs (178 atoms): 45 to 113 s each on one H100.", "HSE06 saddle search and single point, in our DFT code, 3 runs (178 atoms): 34 to 42 s each on one H100.", "r²SCAN relaxation and single point, in our DFT code, 3 runs (178 atoms): 295 to 720 s each on 8 vCPUs (AMD EPYC, Intel Xeon).", "HSE06 relaxation and single point, in our DFT code, 3 runs (178 atoms): 26 to 30 s each on one H100.", "the whole cell's rough r²SCAN force constants, by finite differences, in our DFT code, 5 runs (178 atoms): 221 to 298 s each on one H100.", "single points in r²SCAN, HSE06, DD-PBE0, HISS, with the search for lower states, in our DFT code, 2 runs (178 atoms): 43 s each on one H100."]}